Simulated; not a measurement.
{"formula": "Sr9As4S15", "space_group": "R3m", "property": "surface energy and band edges", "of": {"face": "(2 1 -3 1)", "terminations": ["S, with half a plane of S at 0.84 Å and 2 Sr at 1.14 Å beneath it as cut", "half a plane of S, with Sr at 0.36 Å and S at 0.96 Å beneath it as cut"]}, "method": {"name": "r²SCAN+rVV10 on a slab", "program": "dft"}, "notes": ["The cut isn't flat, but goes round some atoms.", "The cut breaks 13.7 Sr–S (2.94 to 3.19 Å) bonds per nm², for the two new faces together.", "The slab's two sides differ, so its energy and stress are their means, and any pair of numbers is in the order of the terminations.", "The slab is bare and stoichiometric. A learned potential (PET-OMat) chose its cut.", "The remaining notes are on the crystal's structure and ground state.", "The gap in r²SCAN+rVV10 is typically 20 to 30% too narrow, by our tests."], "caution": "Some of these results are doubtful; see the notes after them.", "structure": {"cell": {"a": 18.093, "c": 7.6}, "sites": [["Sr", "9b", 0.0844, 0.9156, 0], ["Sr", "18c", 0.1065, 0.4221, 0.1534], ["As", "3a", 0, 0, 0.5822], ["As", "9b", 0.1923, 0.8077, 0.7145], ["S", "9b", 0.146, 0.854, 0.3019], ["S", "9b", 0.2522, 0.7478, 0.891], ["S", "9b", 0.2694, 0.7306, 0.3888], ["S", "18c", 0.0264, 0.4197, 0.5011]], "relaxed_in": "r²SCAN+rVV10", "starting_structure": "a guess, made by putting other elements into another crystal's structure, and relaxing or resizing it with learned potentials", "slab": {"atoms": 140, "thickness_A": 23.4, "surface_cell": {"a": 10.75, "b": 14.55, "gamma": 79.4}}}, "values": {"mean_surface_energy_J_per_m2": null, "ionisation_energy_eV": null, "electron_affinity_eV": null}, "ground_state": {"method": "r²SCAN+rVV10", "program": "dft", "energy_above_hull_meV_per_atom": 0, "magnetic_order": "none"}, "notes_on_the_results": {"notes": ["As cut, the slab has an electric field inside, from a polar cut or from charge that passes between its sides, and it wasn't relaxed. Another termination of this face needn't have one. Such a field tilts a slab's levels, and makes its energy depend on its thickness. So its figures are unreliable, and none is given as a value."], "on_the_method": {"known_error": "None applies, since it gives no value."}}, "run_times": {"this_property": ["The learned potential PET-OMat, first guess at the structure, which DFT may not use (28 atoms): 13 s on 4 vCPUs (AMD EPYC).", "The learned potential PET-OMat, screening and relaxations of candidate slabs, 6 runs: from 90 s (at most 128 atoms, 1 face) to 6.3 min (at most 128 atoms, 12 faces) on 16 vCPUs (AMD EPYC), summing to 16 min.", "r²SCAN+rVV10 single point, 21 runs: from 26 s (28 atoms, 48 k-points) to 10 min (140 atoms, 24 k-points, cell with vacuum) on 16 vCPUs (AMD EPYC), summing to 54 min.", "r²SCAN+rVV10 single point, 5 runs (28 atoms): from 25 s (20 k-points) to 71 s (30 k-points) on 4 vCPUs, summing to 3.3 min.", "r²SCAN+rVV10 relaxation in a fixed cell, 2 runs (cell with vacuum): 67 s (56 atoms, 6 k-points, 10 steps) and 3.4 min (84 atoms, 9 k-points, 11 steps) on 16 vCPUs (AMD EPYC).", "r²SCAN+rVV10 single point with band energies (84 atoms, 12 k-points, bands at 17 k-points, cell with vacuum): 3.1 min on 16 vCPUs (AMD EPYC).", "r²SCAN+rVV10 single point with band energies (28 atoms, 3×3×3 k-mesh, bands at 1 k-point): 22 s on 4 vCPUs (AMD EPYC).", "HSE06 single point with band energies (28 atoms, 3×3×3 k-mesh, bands at 2 k-points): 51 s on 32 vCPUs (AMD EPYC).", "Together these used 22 vCPU-hours.", "These runs were for 8 cuts of its faces together."]}}